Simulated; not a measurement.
{"series": "Adsorption of the halogens on bare monoclinic HfO₂(-111)", "what_changes": "the halogen", "about": "These values are gathered from the members' own records, and the series may have further members that aren't given here. A pair of members is compared in the methods that have both. The methods disagree on it if two put it in opposite orders, each by more than any stated margin, and it's otherwise too close to tell if one is within that margin. Signs are counted likewise. A percentage is null where the mean size is within the margin. Agreement between methods doesn't show that they're right.", "quantities": [{"quantity": "adsorption energy, in eV", "methods_and_checks": ["Plane-wave PAW DFT, with one adsorbate in a periodic slab's cell. A learned potential proposed the poses, r²SCAN+rVV10 relaxed the best, and the other functionals took its lowest structure, which they relaxed again on metals and left as it was elsewhere, so another form may be lower in them. Each value is for the lowest structure found in which the adsorbate stays whole, counted from the clean slab and the free adsorbate, and is negative for binding. A member that reacted in every start, or in effect in its lowest structure, is missing. Reactions weren't searched for and no barrier was calculated, so a member with no remark on a lower product may be only metastable too. Members can also differ in their cell, as each one's coverage shows, and unlike surfaces in their slab's thickness and in how fully they're ended."], "members": [{"member": "Cl2", "note": "0.8 per nm²; Cl bonded to the surface's Hf at 2.65 Å; the search also met a lower product of a reaction, at -1.54 eV in r²SCAN+rVV10; its class is unchecked against measurements", "r²SCAN+rVV10": -0.76, "rev-vdW-DF2": -0.66, "RPBE-D3": -0.53, "HSE06-D3": -0.66, "ωB97M-V": -0.51}, {"member": "Br2", "note": "0.8 per nm²; Br bonded to the surface's Hf at 2.76 Å; the search also met a lower product of a reaction, at -1.19 eV in r²SCAN+rVV10; its class is unchecked against measurements", "r²SCAN+rVV10": -0.9, "rev-vdW-DF2": -0.77, "RPBE-D3": -0.67, "HSE06-D3": -0.87, "ωB97M-V": -0.66}], "agreement": {"margin": 0.05, "all methods": {"on_each_member's_sign": {"agree": 2, "disagree": 0}, "on_each_pair's_order": {"agree": 1, "disagree": 0}}, "rev-vdW-DF2 against r²SCAN+rVV10": {"on_each_member's_sign": {"agree": 2, "disagree": 0}, "on_each_pair's_order": {"agree": 1, "disagree": 0}, "mean_difference": 0.115, "mean_absolute_difference_as_percent_of_the_mean_size": 13.9, "mean_absolute_difference_in_changes_between_members_as_percent_of_their_mean_size": 21.4}, "RPBE-D3 against r²SCAN+rVV10": {"on_each_member's_sign": {"agree": 2, "disagree": 0}, "on_each_pair's_order": {"agree": 1, "disagree": 0}, "mean_difference": 0.23, "mean_absolute_difference_as_percent_of_the_mean_size": 27.7, "mean_absolute_difference_in_changes_between_members_as_percent_of_their_mean_size": 0.0}, "HSE06-D3 against r²SCAN+rVV10": {"on_each_member's_sign": {"agree": 2, "disagree": 0}, "on_each_pair's_order": {"agree": 1, "disagree": 0}, "mean_difference": 0.065, "mean_absolute_difference_as_percent_of_the_mean_size": 7.8, "mean_absolute_difference_in_changes_between_members_as_percent_of_their_mean_size": 50.0}, "ωB97M-V against r²SCAN+rVV10": {"on_each_member's_sign": {"agree": 2, "disagree": 0}, "on_each_pair's_order": {"agree": 1, "disagree": 0}, "mean_difference": 0.245, "mean_absolute_difference_as_percent_of_the_mean_size": 29.5, "mean_absolute_difference_in_changes_between_members_as_percent_of_their_mean_size": 7.1}}}]}